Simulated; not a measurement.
{"formula": "ZrNAt", "space_group": "Pmmn", "property": "band gap", "method": {"name": "HSE06, without phonons or spin–orbit coupling, but for the values that name the coupling", "program": "dft", "known_error": "We have no test against measurement on compounds of Po or At, and in our tests on 56 of Tl, Pb or Bi, HSE06 without spin–orbit coupling missed the measured gap by 0.5 eV on average, and was usually too wide."}, "notes": ["The change that spin–orbit coupling makes to the gap is from HSE06 made self-consistent with it.", "In our tests on 16 gaps under 4 eV, HSE06 with the coupling was 0.2 eV narrower than measured on average, and it can be 1 eV narrower in an ionic crystal.", "Coordinates of k are in the reciprocal axes of the conventional cell.", "The remaining notes are on the crystal's structure and ground state.", "Nearly all the compounds of At from which the hull is built are copies of like elements' compounds, so a missing competing phase is likelier than usual.", "Spin–orbit coupling, left out unless a result names it, is strong in At. In our r²SCAN tests it raised four astatides' formation energies by 0.2 eV per At atom, lowered KAtF₄'s by as much, and narrowed the astatides' gaps by up to 0.9 eV.", "The ground state's two gaps alone don't show whether spin–orbit coupling has inverted the bands."], "values": {"band_gap_eV": 1.55, "gap_type": "direct", "valence_top_at": "Γ", "conduction_bottom_at": "Γ", "least_direct_gap_eV": 1.55, "band_gap_with_spin_orbit_eV": 0.95, "least_direct_gap_with_spin_orbit_eV": 0.95}, "structure": {"origin_choice": 2, "cell": {"a": 3.798, "b": 4.109, "c": 9.714}, "sites": [["Zr", "2a", 0.25, 0.25, 0.0863], ["N", "2b", 0.25, 0.75, 0.0225], ["At", "2b", 0.25, 0.75, 0.6669]], "relaxed_in": "r²SCAN+rVV10", "starting_structure": "a guess, made by putting other elements into another crystal's structure, with its cell estimated from like compounds, by learned potentials and a fit to DFT's volumes"}, "ground_state": {"method": "r²SCAN+rVV10", "program": "dft", "energy_above_hull_meV_per_atom": 0, "band_gap_eV": 1.09, "band_gap_with_spin_orbit_eV": 0.54, "magnetic_order": "none"}, "notes_on_the_results": {"notes": ["The conduction bands are as low at the zone-boundary point k = (0, 0, 0.5), to within 0.01 eV."]}, "run_times": {"this_property": ["HSE06 single point with band energies (6 atoms, 147 k-points, bands at 6 k-points): 37 s on 16 vCPUs (Intel Xeon).", "HSE06+SOC single point with band energies (6 atoms, 147 k-points, bands at 1 k-point): 8.2 min on 16 vCPUs (Intel Xeon).", "Together these used 2.3 vCPU-hours."]}}